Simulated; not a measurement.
{"material": "amorphous Si₄₄Al₄₀Ta₁₆ oxide", "family": "silicate, aluminate and oxynitride glasses", "design": {"Al": 40, "Mg": 0, "Sr": 0, "La": 0, "Y": 0, "Sc": 0, "Ta": 16, "Ti": 0, "nitrogen": 0}, "nominal_atomic_percent": {"Si": 15.28, "Al": 13.89, "Ta": 5.56, "O": 65.28}, "method": "One small cell of this glass, which a learned potential quenched from the melt. r²SCAN in the DFT code relaxed the atoms without spin, in a cell whose volume the potential had set, and HSE06 was run on the result. A gap lies between a cell's highest filled and lowest empty levels at Γ, so tail and defect states count. The formation energy is from the elements' crystals and O₂ and N₂ molecules, with no correction. The quench is many orders of magnitude faster than any real melt's, and the glass has no hydrogen or pores, so a deposited film may be denser or lighter. This composition may crystallise or unmix when it is really melted.", "check_against_measurements": "None of these values has been checked against measurements.", "atoms_in_the_cell": {"Al": 12, "O": 54, "Si": 13, "Ta": 4}, "shows_crystalline_order": false, "formation_energy_ev_per_atom": -2.956, "r2scan_gap_ev": 4.181, "hse06_gap_ev": 5.386, "relaxation": {"converged": true, "steps": 6, "energy_change_ev": -0.129, "largest_force_left_ev_per_angstrom": 0.046}, "structure_from_the_learned_potential": {"cubic_cell_side_angstrom": 10.582, "positions_angstrom": {"Al": [[2.436, 5.939, 0.572], [1.839, 8.132, 8.759], [5.368, 0.864, 6.96], [3.001, 9.602, 5.405], [0.743, 5.432, 2.371], [7.397, 4.778, 3.533], [10.035, 4.129, 6.888], [2.983, 0.3, 8.192], [5.561, 1.007, 1.076], [3.298, 7.357, 3.171], [5.834, 8.678, 2.345], [1.539, 10.387, 0.238]], "O": [[8.692, 0.293, 9.801], [2.999, 3.49, 4.607], [6.962, 0.972, 7.929], [2.67, 7.199, 7.55], [3.935, 5.752, 10.485], [6.679, 1.467, 2.294], [4.264, 1.517, 8.414], [6.124, 0.158, 10.284], [4.901, 4.068, 8.843], [0.759, 3.377, 6.041], [2.605, 9.675, 9.479], [6.7, 10.505, 5.858], [9.315, 7.192, 10.308], [5.701, 4.233, 3.691], [7.049, 8.976, 8.581], [1.316, 9.645, 5.763], [1.11, 4.661, 0.72], [2.524, 2.991, 9.595], [4.308, 5.522, 6.135], [9.716, 5.752, 6.377], [7.561, 6.576, 7.541], [0.628, 4.284, 3.583], [1.864, 5.711, 5.403], [3.948, 10.291, 6.791], [2.552, 8.75, 2.464], [0.129, 4.182, 8.519], [8.699, 2.93, 6.762], [5.414, 2.392, 6.026], [2.47, 0.547, 1.489], [6.737, 9.012, 3.757], [9.198, 1.109, 1.815], [8.314, 3.408, 3.053], [5.233, 6.901, 8.573], [3.408, 0.029, 4.068], [0.416, 8.862, 8.111], [0.266, 9.269, 0.587], [1.442, 7.148, 10.25], [5.855, 8.181, 6.333], [2.418, 6.062, 2.341], [6.612, 5.56, 10.24], [7.819, 5.903, 2.257], [4.704, 2.35, 0.367], [0.517, 1.237, 10.423], [4.814, 10.129, 1.915], [10.524, 6.889, 1.91], [9.607, 0.117, 6.757], [1.387, 0.748, 7.735], [7.503, 5.603, 5.043], [8.333, 8.099, 5.612], [3.266, 7.793, 5.001], [8.444, 1.217, 4.357], [9.387, 2.892, 10.485], [6.879, 8.301, 0.974], [4.897, 7.288, 2.646]], "Si": [[9.467, 1.294, 0.237], [3.253, 10.203, 2.53], [1.512, 4.178, 4.909], [4.152, 2.766, 9.516], [6.928, 8.923, 5.315], [3.023, 6.57, 6.127], [0.072, 7.698, 0.535], [7.221, 10.489, 9.196], [8.336, 6.486, 6.086], [5.154, 5.556, 9.491], [8.122, 1.841, 2.85], [6.416, 7.681, 7.795], [0.529, 10.101, 7.079]], "Ta": [[0.678, 3.308, 9.99], [8.258, 1.226, 6.222], [7.711, 6.712, 0.643], [4.72, 3.908, 5.181]]}}, "structure_relaxed_by_dft": {"cubic_cell_side_angstrom": 10.582, "positions_angstrom": {"Al": [[2.43, 5.945, 0.563], [1.796, 8.145, 8.74], [5.386, 0.845, 6.942], [2.997, 9.604, 5.379], [0.773, 5.412, 2.397], [7.372, 4.811, 3.526], [10.035, 4.112, 6.894], [2.977, 0.302, 8.175], [5.556, 1.008, 1.09], [3.314, 7.358, 3.138], [5.828, 8.67, 2.346], [1.542, 10.38, 0.257]], "O": [[8.675, 0.28, 9.824], [3.038, 3.486, 4.674], [6.963, 0.967, 7.946], [2.654, 7.238, 7.521], [3.915, 5.753, 10.448], [6.66, 1.498, 2.308], [4.267, 1.509, 8.41], [6.109, 0.153, 10.289], [4.89, 4.058, 8.822], [0.77, 3.368, 6.053], [2.57, 9.684, 9.467], [6.703, 10.482, 5.857], [9.298, 7.2, 10.374], [5.677, 4.241, 3.707], [7.031, 8.968, 8.588], [1.321, 9.633, 5.757], [1.099, 4.663, 0.711], [2.529, 2.965, 9.605], [4.303, 5.529, 6.118], [9.727, 5.738, 6.387], [7.571, 6.571, 7.555], [0.659, 4.238, 3.588], [1.864, 5.708, 5.39], [3.946, 10.292, 6.777], [2.572, 8.745, 2.422], [0.166, 4.174, 8.532], [8.698, 2.939, 6.766], [5.502, 2.389, 6.049], [2.489, 0.565, 1.48], [6.715, 9.006, 3.762], [9.176, 1.141, 1.819], [8.308, 3.451, 3.025], [5.236, 6.884, 8.557], [3.431, 0.026, 4.054], [0.377, 8.888, 8.096], [0.266, 9.268, 0.629], [1.429, 7.167, 10.255], [5.86, 8.157, 6.324], [2.448, 6.035, 2.332], [6.58, 5.534, 10.257], [7.81, 5.954, 2.265], [4.72, 2.358, 0.361], [0.508, 1.219, 10.427], [4.818, 10.125, 1.909], [10.562, 6.875, 1.956], [9.609, 0.14, 6.721], [1.385, 0.764, 7.713], [7.497, 5.598, 5.059], [8.328, 8.091, 5.623], [3.274, 7.795, 4.971], [8.427, 1.287, 4.369], [9.403, 2.873, 10.451], [6.872, 8.307, 0.965], [4.917, 7.263, 2.634]], "Si": [[9.46, 1.279, 0.244], [3.26, 10.199, 2.514], [1.531, 4.164, 4.928], [4.158, 2.751, 9.514], [6.93, 8.91, 5.31], [3.019, 6.59, 6.104], [0.063, 7.699, 0.578], [7.208, 10.482, 9.207], [8.346, 6.488, 6.102], [5.147, 5.542, 9.475], [8.108, 1.876, 2.85], [6.419, 7.675, 7.782], [0.531, 10.119, 7.062]], "Ta": [[0.676, 3.288, 10.001], [8.245, 1.24, 6.22], [7.67, 6.716, 0.643], [4.756, 3.905, 5.221]]}}, "run_times": ["a learned potential's quench at 7 K/ps in LAMMPS, 4 melts to a run, 4 runs (400 to 401 atoms): 3,946 to 4,149 s each on 4 vCPUs (AMD EPYC).", "a learned potential's quench of 6 small cells in LAMMPS (81 atoms): 197 s on 4 vCPUs (AMD EPYC).", "r²SCAN relaxation, 6 runs (81 to 83 atoms): 35 to 83 s each on 16 vCPUs (AMD EPYC, Intel Xeon).", "r²SCAN single point, 6 runs (81 to 83 atoms): 5 to 13 s each on 16 vCPUs (AMD EPYC, Intel Xeon).", "HSE06 single point, 6 runs (81 to 83 atoms): 11 to 28 s each on 16 vCPUs (AMD EPYC)."]}